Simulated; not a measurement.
{"series": "Core-level shifts of Au in α-quartz SiO₂", "what_changes": "its site, its partner and the charge", "about": "These values are gathered from the members' own records, and the series may have further members that aren't given here. A pair of members is compared in the methods that have both. The methods disagree on it if two put it in opposite orders, each by more than any stated margin, and it's otherwise too close to tell if one is within that margin. Signs are counted likewise. A percentage is null where the mean size is within the margin. Agreement between methods doesn't show that they're right.", "quantities": [{"quantity": "its Au 4f shift, against the line of Au_Si(-3) in the same crystal, in eV", "methods_and_checks": ["Each is a ΔSCF shift in VASP, with a whole core hole, on r²SCAN's structure in a cell of 144 sites, and is positive for a higher binding energy. A small v is a vacancy. This method missed its lab check: r²SCAN's shifts of hosts' atoms were a mean 56% off those measured for the same bonds at surfaces, at interfaces and in films, mostly too large at charged defects and too small at neutral ones, and its shifts of guests were 89% off. That of Si–H in silicon had the wrong sign, and no metal's line was checked. Au's PAW file holds its 5s and 5p shells frozen. It wasn't tested, but in our tests on gas molecules such files made W's and Pt's 4f shifts 31 and 4% larger than all-electron ΔSCF's in PySCF."], "members": [{"member": "Au_Si(-1)", "note": "The Au has 4 O at 1.94 to 1.96 Å. With the hole the far atoms feel only part of the charge that they do of a hole in the perfect crystal (73% in PBEsol). So some charge may have fallen towards that hole, or another final state may lie close by, and this shift is less sure.", "r²SCAN": 5.44, "HSE06": 5.84, "PBEsol": 5.18}, {"member": "Au_i(+1)", "note": "The Au has 2 O at 2.07 Å.", "r²SCAN": 5.35, "HSE06": 5.44, "PBEsol": 5.24}], "agreement": {"margin": 0.1, "all methods": {"on_each_member's_sign": {"agree": 2, "disagree": 0}, "on_each_pair's_order": {"agree": 0, "disagree": 0, "too_close_to_tell": 1}}, "HSE06 against r²SCAN": {"on_each_member's_sign": {"agree": 2, "disagree": 0}, "on_each_pair's_order": {"agree": 0, "disagree": 0, "too_close_to_tell": 1}, "mean_difference": 0.245, "mean_absolute_difference_as_percent_of_the_mean_size": 4.5, "mean_absolute_difference_in_changes_between_members_as_percent_of_their_mean_size": null}, "PBEsol against r²SCAN": {"on_each_member's_sign": {"agree": 2, "disagree": 0}, "on_each_pair's_order": {"agree": 0, "disagree": 0, "too_close_to_tell": 1}, "mean_difference": -0.185, "mean_absolute_difference_as_percent_of_the_mean_size": 3.4, "mean_absolute_difference_in_changes_between_members_as_percent_of_their_mean_size": null}}}]}